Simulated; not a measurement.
{"property": "how strain changes a point defect's energies", "host": "polar orthorhombic HfO2", "formula": "HfO2", "defect": "La on a site of Hf paired with an interstitial H", "symbol": "La_Hf–H_i", "method": "Plane-wave PAW DFT, in a supercell of 144 sites with one k-point away from Γ, Gaussian smearing of 0.01 eV and no symmetry, at 0 K and without vibrations, dispersion or spin–orbit coupling. Each charge starts from its own lowest site, structure and spin, which a search of many sites, rebonded shapes and random moves had found in r²SCAN and HSE06, without strain and with an older build. HSE06 relaxed the atoms to 0.005 eV/Å without strain, and to 0.01 at each strain of the series. DD-r²SCAN and r²SCAN each moved the atoms again, without strain. Each method has its own lattice and elastic constants, and its cutoff's middle is 510 eV in HSE06, 570 eV in DD-r²SCAN and 570 eV in r²SCAN. DD-r²SCAN is a dielectric-dependent global hybrid on r²SCAN, whose 21.2% of exact exchange is the inverse of r²SCAN's optical permittivity. Each relaxed cell was searched for lower electronic states. A strained one starts from the unstrained structure and magnetic order, so another form may come lower under strain. Dipoles come from the stress less the perfect supercell's, averaged over the defect's own symmetry. Charged formation energies have Kumagai and Oba's correction, with r²SCAN's static permittivity and its slope in the strain. Their dipoles take the band edge's own slope, in place of the program's estimated offset.", "known_error": "Against measurements, and as a share of their mean size, HSE06 missed the volumes of 12 dopants in Si, Ge, GaAs and diamond by 20% on average, the pressure shifts of 16 levels in Si, Ge, GaAs and InP by 19%, and the traceless dipoles of 6 defects in Si and diamond by 26%, with every clear sign right. Most of those levels' shifts are largely the band's own. No other host was checked, and so no oxide or nitride.", "definitions": "Strain and stress are positive in tension. The conventional cell's a lies along x and its b in the plane of x and y, and tensors are listed as xx, yy, zz, yz, xz and xy. The elastic dipole is minus the formation energy's slope in the strain, with the atoms' chemical potentials fixed. The relaxation volume is that energy's slope in the pressure, where 1 Å³ is 6.24 meV/GPa. It's the crystal's change of volume at a fixed number of sites. An atom's listed neighbours are only its nearest, and may leave out bonds that are over about a tenth longer. A charged defect's values depend on where its electrons go, and have the Fermi level tied to the valence band's top unless they name the conduction band. Where a strain splits either edge, dipoles and slopes take its mean, while the series takes the highest valence state and the lowest conduction one. Under biaxial strain the crystal is a film on the named plane with a free face, and under uniaxial stress a bar along the named direction with free sides, both by linear elasticity. The values hold only for the printed form and its copies under the host's symmetry. Any form on an unlike site or along an unlike bond wasn't strained, though it can lie close in energy and have slopes of the other sign.", "notes": ["By the search it can also take the charge +1 and +2, at which it wasn't strained."], "host_crystal": {"space_group": "Pca2_1", "a_b_c_Å": {"HSE06": [5.245, 5.034, 5.061], "DD-r²SCAN": [5.226, 5.017, 5.043], "r²SCAN": [5.246, 5.03, 5.059]}, "volume_per_atom_Å3": {"HSE06": 11.14, "DD-r²SCAN": 11.02, "r²SCAN": 11.12}, "bulk_modulus_GPa": {"HSE06": 222, "DD-r²SCAN": 235, "r²SCAN": 223}, "elastic_constants_in_HSE06_GPa": {"C11": 384, "C12": 146, "C13": 108, "C22": 425, "C23": 134, "C33": 416, "C44": 100, "C55": 93, "C66": 137}, "band_gap_eV": {"HSE06": 6.09, "DD-r²SCAN": 6.9, "r²SCAN": 4.94}, "gap_under_pressure_meV_per_GPa": {"HSE06": 8.8, "DD-r²SCAN": 11.3, "r²SCAN": 11.1}, "dipole_to_add_per_unit_charge_for_the_conduction_band_in_HSE06_eV": [-0.1, 2.9, 3.4, 0.0, 0.0, 0.0]}, "states": [{"charge": 0, "net_spin_μB": 0, "structure_in_HSE06": {"point_group_within_0.1_Å": "1", "in_words": "One La has 7 O at 2.20 to 2.46 Å and 1 O at 2.95 Å, and lies 0.17 Å from a site of Hf, which in the perfect crystal has 7 neighbours at a mean 2.15 Å. One H lies between the sites, with 1 O at 0.97 Å.", "nearest_atoms_Å": ["La 1.42 -0.20 0.19", "H -1.41 0.20 -0.21", "O -0.71 0.76 -0.57", "O 2.17 1.68 -0.68", "O 2.79 -1.39 1.54", "O 0.66 0.78 2.23", "O 2.98 -1.39 -1.18", "O -0.03 -1.67 1.50", "O 0.10 -1.70 -1.21", "O 3.28 1.36 1.87"]}, "Bader_charges_and_volumes_in_HSE06": "La +2.19 e and 15.9 Å³; H +0.59 e and 1.5 Å³; the perfect host's Hf +2.78 e and 9.7 Å³; the perfect host's O -1.39 e and 11.9 Å³", "elastic_dipole_eV": {"HSE06": [19.0, 22.5, 21.1, -0.6, -1.0, -1.7], "DD-r²SCAN": [20.4, 23.7, 21.7, -0.5, -1.1, -1.7], "r²SCAN": [19.4, 22.8, 21.2, -0.5, -0.9, -1.6]}, "relaxation_volume_Å3": {"HSE06": 15.0, "DD-r²SCAN": 14.9, "r²SCAN": 15.1}, "slopes_of_the_formation_energy": {"meV_per_%_of_biaxial_strain": {"(0 0 1)": {"HSE06": -292, "DD-r²SCAN": -311, "r²SCAN": -295}}, "meV_per_%_of_strain_under_uniaxial_stress": {"[1 0 0]": {"HSE06": -89, "DD-r²SCAN": -93, "r²SCAN": -88}}}}, {"charge": -2, "net_spin_μB": 0, "structure_in_HSE06": {"point_group_within_0.1_Å": "1", "in_words": "One H lies between the sites, with 2 Hf at 2.02 to 2.12 Å, 4 O at 2.21 to 2.31 Å and 1 La at 2.35 Å. One La has 7 O at 2.31 to 2.48 Å and 1 H at 2.35 Å, and lies 0.22 Å from a site of Hf, which in the perfect crystal has 7 neighbours at a mean 2.15 Å. One O has 3 Hf at 2.05 to 2.27 Å, 1 H at 2.24 Å, 1 La at 2.31 Å and 2 O at 2.36 to 2.37 Å, and lies 0.82 Å from a site of O, which in the perfect crystal has 3 neighbours at a mean 2.10 Å. The host's other largest moves are O by 0.35 Å and O by 0.34 Å.", "nearest_atoms_Å": ["La -0.54 1.21 0.31", "O 0.74 -0.12 -1.07", "H -0.19 -1.07 0.73", "Hf -0.29 -1.34 2.73", "Hf -0.26 -1.33 -2.39", "Hf 1.87 -1.32 0.29", "O 0.84 -2.85 1.55", "Hf 2.22 1.22 -2.14", "O 1.46 -0.27 2.08", "O -1.94 -2.35 1.52", "O 0.87 2.49 1.63", "O -2.51 0.30 -0.57", "O 1.41 -0.23 -3.33", "O 2.93 0.38 -0.32", "O -1.24 0.39 2.42", "O -1.79 2.83 -1.07", "O 1.05 2.55 -1.05", "O -1.93 2.80 1.59"]}, "Bader_charges_and_volumes_in_HSE06": "H -0.57 e and 5.7 Å³; La +2.15 e and 15.9 Å³; O -1.38 e and 10.7 Å³", "elastic_dipole_eV": {"HSE06": [15.4, 23.5, 28.7, 6.5, 2.0, 0.5], "DD-r²SCAN": [17.4, 24.9, 30.4, 6.8, 2.1, 0.5], "r²SCAN": [16.4, 23.7, 29.4, 6.4, 2.1, 0.4]}, "relaxation_volume_Å3": {"HSE06": 16.1, "DD-r²SCAN": 16.5, "r²SCAN": 16.6}, "relaxation_volume_with_the_Fermi_level_at_the_conduction_band_Å3": {"HSE06": 13.3, "DD-r²SCAN": 12.9, "r²SCAN": 13.0}, "slopes_of_the_formation_energy": {"meV_per_%_of_biaxial_strain": {"(0 0 1)": {"HSE06": -222, "DD-r²SCAN": -241, "r²SCAN": -225}}, "meV_per_%_of_strain_under_uniaxial_stress": {"[1 0 0]": {"HSE06": -38, "DD-r²SCAN": -44, "r²SCAN": -42}}}}], "levels": [{"transition": "(0/-2)", "above_the_valence_band_eV": {"HSE06": 3.92, "DD-r²SCAN": 4.32, "r²SCAN": 3.08}, "growth_of_its_distance_from_the_valence_band_meV_per_GPa": {"HSE06": 4, "DD-r²SCAN": 5, "r²SCAN": 5}, "growth_of_its_distance_from_the_conduction_band_meV_per_GPa": {"HSE06": 5, "DD-r²SCAN": 6, "r²SCAN": 6}}], "agreement_of_the_methods": "Each of the defect's volumes and slopes has 3 methods. Of the 9 that aren't close to zero, they agree on every sign, and their range is a median 6% of the largest size. They agree on the order of the charges' volumes.", "series_in_HSE06": {"hydrostatic_pressure": {"volume_change_%": [-1.5, 0.0, 1.5], "pressure_GPa": [3.48, 0.0, -3.15], "band_gap_eV": [6.121, 6.085, 6.062], "charge_0": {"change_in_formation_energy_meV": [314, 0, -306], "mean_distance_from_La_to_its_7_nearest_O_Å": [2.358, 2.37, 2.383], "mean_distance_from_H_to_its_1_nearest_O_Å": [0.966, 0.967, 0.968]}, "charge_-2": {"change_in_formation_energy_meV": [345, 0, -323], "mean_distance_from_H_to_its_2_nearest_Hf_Å": [2.061, 2.071, 2.078], "mean_distance_from_La_to_its_7_nearest_O_Å": [2.384, 2.396, 2.408]}, "(0/-2)_above_the_valence_band_eV": [3.939, 3.923, 3.914]}, "biaxial_strain_on_(0 0 1)": {"strain_%": [-2.0, -1.0, 0.0, 1.0, 2.0], "stress_GPa": [-10.51, -5.04, 0.0, 4.52, 8.34], "volume_change_per_unit_strain": 1.42, "band_gap_eV": [6.093, 6.098, 6.085, 6.081, 6.102], "rise_of_the_valence_top_beyond_its_mean_slope_meV": [17, -2, 0, -3, -18], "charge_0": {"change_in_formation_energy_meV": [593, 295, 0, -284, -548], "mean_distance_from_La_to_its_7_nearest_O_Å": [2.349, 2.359, 2.37, 2.382, 2.395], "mean_distance_from_H_to_its_1_nearest_O_Å": [0.968, 0.968, 0.967, 0.967, 0.967]}, "charge_-2": {"change_in_formation_energy_meV": [392, 223, 0, -217, -406], "mean_distance_from_H_to_its_2_nearest_Hf_Å": [2.061, 2.065, 2.071, 2.077, 2.081], "mean_distance_from_La_to_its_7_nearest_O_Å": [2.375, 2.385, 2.396, 2.407, 2.419]}, "(0/-2)_above_the_valence_band_eV": [3.823, 3.887, 3.923, 3.957, 3.994]}, "uniaxial_stress_along_[1 0 0]": {"strain_%": [-1.0, 0.0, 1.0], "stress_GPa": [-3.36, 0.0, 3.11], "volume_change_per_unit_strain": 0.54, "band_gap_eV": [6.071, 6.085, 6.102], "charge_0": {"change_in_formation_energy_meV": [91, 0, -86], "mean_distance_from_La_to_its_7_nearest_O_Å": [2.366, 2.37, 2.374], "mean_distance_from_H_to_its_1_nearest_O_Å": [0.967, 0.967, 0.968]}, "charge_-2": {"change_in_formation_energy_meV": [38, 0, -39], "mean_distance_from_H_to_its_2_nearest_Hf_Å": [2.064, 2.071, 2.078], "mean_distance_from_La_to_its_7_nearest_O_Å": [2.391, 2.396, 2.401]}, "(0/-2)_above_the_valence_band_eV": [3.897, 3.923, 3.947]}}, "run_times": ["HSE06 relaxation and search for lower states of the perfect supercell, in the DFT code (144 atoms): 43 s on one H200.", "HSE06 relaxation and search for lower states, in the DFT code, 2 runs (145 atoms): 46 to 49 s each on one H100.", "HSE06 relaxations and searches for lower states under strain of the perfect supercell, in the DFT code, 3 runs (144 atoms): 71 to 142 s each on one H200.", "HSE06 relaxations and searches for lower states under strain, in the DFT code, 2 runs (145 atoms): 278 to 279 s each on one H100.", "DD-r²SCAN relaxation and search for lower states of the perfect supercell, in the DFT code (144 atoms): 57 s on one H100.", "DD-r²SCAN relaxation and search for lower states, in the DFT code, 2 runs (145 atoms): 55 to 70 s each on one H100.", "r²SCAN relaxation and search for lower states of the perfect supercell, in the DFT code (144 atoms): 171 s on 16 vCPUs (AMD EPYC).", "r²SCAN relaxation and search for lower states, in the DFT code, 2 runs (145 atoms): 234 to 410 s each on 16 vCPUs (AMD EPYC, Intel Xeon)."]}